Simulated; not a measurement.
{"property": "segregation of a dopant, solute or vacancy to a planar fault", "host": "RuAl", "host_structure": "B2", "fault": "antiphase boundary on (1 1 2), with a shift of 1/2[1 1 -1]", "guest": "Hf on a site of Ru", "series": ["Guests on sites of Ru at the antiphase boundary on (1 1 2), with a shift of 1/2[1 1 -1] in B2 RuAl"], "definition": "A segregation energy is that of the cell with the guest at a site, less that with it at the reference, 11.6 Å from the fault's middle. A negative one means that the fault binds the guest. As the clean fault relaxed, its two sides moved 0.5 Å sideways from the ideal structure's.", "method": "r²SCAN, with plane waves and PAW, in a fixed periodic cell of 160 sites, in which the faults lie 24 Å apart and the guest 8.4 Å from its images. The learned potential PET-MAD, which knows no charge, relaxed 15 starts, with the guest or its neighbours pushed off each site. r²SCAN relaxed every atom, from each ideal site, keeping each start's symmetry. The plane waves faded out smoothly about a cutoff of 450 eV, with Gaussian smearing of 0.2 eV, and energies are taken to zero width. It was relaxed on 3×3×1 k-points, and its energy is on 9×7×2. The DFT code's search for lower electronic states ran on each final structure, on the coarser mesh, and included magnetic ones. PBEsol and RPBE repeated the main sites as single points on r²SCAN's structures, at 360 and 360 eV. The structures were scaled by 0.998 for PBEsol and 1.013 for RPBE, which brings the pure host to that functional's own volume. There is no spin–orbit coupling, and no vibration or temperature. Neighbours are listed out to 3.15 Å, or to 1.22 times the nearest one's distance if that is more.", "known_errors": "These segregation energies haven't been checked against measurements. Wider or longer cells, or denser k-meshes, moved the energies of ten substitutional solutes in nonmagnetic elemental metals by 0.005 eV (5%) on average, and at most by 0.02. Larger cells weren't tried in compounds. A search with three times the starts and no symmetry changed one of 13 cases drawn at random, none of them an interstitial, by over 0.01 eV. That was Ni in TiN, by 0.06, which can leave its site in several directions. A metal's expansion is an estimate, corrected by the finer mesh's stress and a guessed stiffness, and can differ by 0.05 Å from its relaxed structure's.", "segregation_energy_on_the_site_nearest_the_fault's_middle_eV": {"r2SCAN": -0.849, "PBEsol": -0.847, "RPBE": -0.764}, "agreement": "The methods agree on the sign. They span 0.085, or 10% of their mean size.", "sites": [{"height_ang": -0.59, "segregation_energy_eV": {"r2SCAN": -0.849, "PBEsol": -0.847, "RPBE": -0.764}, "r2SCAN": {"without_the_guest": {"neighbours_ang": "2 Ru at 2.499, 1 Al at 2.580, 1 Al at 2.591, 1 Al at 2.643, 2 Al at 2.650, 1 Ru at 2.697, 2 Ru at 2.894, 1 Al at 2.903, 1 Ru at 2.975", "bader_charge_e": -1.26}, "neighbours_ang": "2 Ru at 2.558, 1 Ru at 2.612, 1 Al at 2.738, 1 Al at 2.755, 2 Al at 2.794, 1 Ru at 2.881, 1 Al at 2.889, 1 Al at 2.936, 2 Ru at 3.038, 2 Al at 3.132", "move_off_the_site_ang": 0.21, "bader_charge_e": 1.34, "segregation_on_the_coarser_mesh_eV": -0.83}}, {"height_ang": -1.69, "segregation_energy_eV": {"r2SCAN": 0.451, "PBEsol": 0.405, "RPBE": 0.421}, "r2SCAN": {"without_the_guest": {"neighbours_ang": "2 Al at 2.511, 1 Al at 2.589, 1 Al at 2.594, 2 Al at 2.648, 1 Ru at 2.697, 1 Al at 2.722, 1 Al at 2.814, 2 Ru at 2.894, 1 Ru at 3.060, 2 Ru at 3.076", "bader_charge_e": -2.3}, "neighbours_ang": "1 Al at 2.697, 1 Ru at 2.701, 1 Ru at 2.737, 2 Al at 2.749, 2 Al at 2.784, 2 Al at 2.808, 2 Ru at 2.896, 2 Ru at 2.924, 1 Al at 3.143", "move_off_the_site_ang": 0.22, "bader_charge_e": 1.28, "segregation_on_the_coarser_mesh_eV": 0.461}}, {"height_ang": -3.02, "segregation_energy_eV": {"r2SCAN": 0.567}, "r2SCAN": {"without_the_guest": {"neighbours_ang": "1 Al at 2.486, 2 Al at 2.516, 1 Al at 2.580, 3 Al at 2.590, 1 Al at 2.602, 1 Ru at 2.975, 2 Ru at 2.997, 1 Ru at 3.002, 2 Ru at 3.076", "bader_charge_e": -2.39}, "neighbours_ang": "3 Al at 2.731, 4 Al at 2.762, 2 Ru at 2.791, 1 Al at 2.795, 1 Ru at 2.798, 1 Ru at 2.945, 2 Ru at 3.075", "move_off_the_site_ang": 0.1, "bader_charge_e": 1.25, "segregation_on_the_coarser_mesh_eV": 0.583}}, {"height_ang": -10.35, "segregation_energy_eV": {"r2SCAN": -0.013}, "r2SCAN": {"without_the_guest": {"neighbours_ang": "8 Al at 2.583, 6 Ru at 2.983", "bader_charge_e": -2.12}, "neighbours_ang": "2 Al at 2.753, 4 Al at 2.783, 2 Al at 2.796, 3 Ru at 2.855, 2 Ru at 2.859, 1 Ru at 2.866", "move_off_the_site_ang": 0.01, "bader_charge_e": 1.29, "segregation_on_the_coarser_mesh_eV": -0.012}}, {"height_ang": -11.57, "role": "the reference", "stands_at_eV": 0.0, "r2SCAN": {"without_the_guest": {"neighbours_ang": "8 Al at 2.583, 6 Ru at 2.983", "bader_charge_e": -2.12}, "neighbours_ang": "2 Al at 2.753, 4 Al at 2.782, 2 Al at 2.800, 5 Ru at 2.857, 1 Ru at 2.863", "move_off_the_site_ang": 0.0, "bader_charge_e": 1.29}}], "relaxation_volume_at_the_reference_from_the_cell's_pressure_r2SCAN_ang3": 9.8, "clean_fault_r2SCAN": {"energy_mJ_per_m2": 942, "expansion_along_the_normal_ang": 0.1, "volume_for_each_site_ang3": 13.33}, "perfect_crystal_r2SCAN": {"space_group": "Pm-3m (221)", "unstrained_cell_to_which_the_indices_refer": {"a_ang": 2.983, "b_ang": 2.983, "c_ang": 2.983, "alpha": 90.0, "beta": 90.0, "gamma": 90.0}, "bulk_modulus_at_fixed_shape_and_sites_GPa": 220}, "structures_r2SCAN": {"about": "The atoms are those nearest the guest, in Å from it, with z along the fault's normal.", "cell_ang": [[8.438, 0.0, 0.0], [0.0, 10.334, 0.0], [0.0, -1.344, 24.459]], "at_a_height_of_-0.59_ang": ["Hf 0.000 0.000 0.000", "Ru 2.157 0.665 1.204", "Ru -2.157 0.665 1.204", "Ru 0.000 -1.108 2.366", "Al 0.000 -2.734 -0.145", "Al 0.000 2.741 -0.275", "Al 2.221 -0.807 -1.491", "Al -2.221 -0.807 -1.491", "Ru 0.000 -1.551 -2.427", "Al 0.000 1.053 -2.690", "Al 0.000 1.521 2.511", "Ru 2.113 1.787 -1.253", "Ru -2.113 1.787 -1.253", "Al 2.107 -1.938 1.270", "Al -2.107 -1.938 1.270", "Al 2.087 3.226 1.276", "Al -2.087 3.226 1.276", "Ru 2.126 -3.390 -1.247", "Ru -2.126 -3.390 -1.247", "Ru 4.219 0.109 -0.156", "Al 2.116 -0.265 3.671", "Al -2.116 -0.265 3.671", "Ru 2.105 0.142 -3.817", "Ru -2.105 0.142 -3.817", "Ru 0.000 3.598 -2.589", "Al 0.000 -3.677 2.528", "Ru 0.000 4.124 2.326"], "at_the_reference": ["Hf 0.000 0.000 0.000", "Al 0.000 2.753 -0.003", "Al 0.000 -2.754 -0.003", "Al -2.267 0.935 1.314", "Al 2.267 0.935 1.314", "Al -2.266 -0.934 -1.320", "Al 2.266 -0.934 -1.320", "Al 0.000 0.933 -2.639", "Al 0.000 -0.934 2.640", "Ru -2.020 -1.646 1.171", "Ru 2.020 -1.646 1.171", "Ru 0.000 1.643 2.338", "Ru -2.020 1.646 -1.175", "Ru 2.020 1.646 -1.175", "Ru 0.000 -1.644 -2.344", "Ru 4.219 -0.002 -0.001", "Ru -2.117 3.465 1.227", "Ru -2.117 -3.464 -1.233", "Ru 2.117 3.465 1.227", "Ru 2.117 -3.464 -1.233", "Ru 0.000 -3.463 2.452", "Ru -2.118 0.006 3.679", "Ru 0.000 3.463 -2.456", "Ru 2.118 0.006 3.679", "Ru -2.119 -0.003 -3.685", "Ru 2.119 -0.003 -3.685"]}, "run_times": ["r²SCAN relaxation of the perfect crystal, in the DFT code (2 atoms): 15 s on 8 vCPUs (AMD EPYC).", "a search of a boundary's structures on the learned potential PET-MAD (40 atoms): 31 s on 16 vCPUs (Intel Xeon).", "r²SCAN relaxation of a fault, with single points of it and of the perfect crystal, in the DFT code (40 atoms): 887 s on 16 vCPUs (AMD EPYC).", "a search of a guest's sites and forms on the learned potential PET-MAD (160 atoms): 40 s on 16 vCPUs (Intel Xeon).", "r²SCAN runs of the wide cell without a guest, in the DFT code, 2 runs (160 atoms): 196 to 278 s each on 16 vCPUs (AMD EPYC, Intel Xeon).", "r²SCAN relaxation and single point of a guest at one site, in the DFT code, 5 runs (160 atoms): 1,629 to 5,144 s each on 16 vCPUs (AMD EPYC, Intel Xeon, Intel Xeon 6975P-C).", "PBEsol search for the perfect crystal's volume, in the DFT code (2 atoms): 6 s on 8 vCPUs (AMD EPYC).", "PBEsol single points on r²SCAN's structures, in the DFT code, 3 runs (160 atoms): 630 to 1,004 s each on 16 vCPUs (AMD EPYC 9755, Intel Xeon 6975P-C).", "RPBE search for the perfect crystal's volume, in the DFT code (2 atoms): 9 s on 8 vCPUs (AMD EPYC).", "RPBE single points on r²SCAN's structures, in the DFT code, 3 runs (160 atoms): 577 to 926 s each on 16 vCPUs (AMD EPYC 9755, Intel Xeon 6975P-C)."]}